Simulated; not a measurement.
{"material": "amorphous Si₆₅Al₃₅ oxide", "family": "silicate, aluminate and oxynitride glasses", "design": {"Al": 35, "Mg": 0, "Sr": 0, "La": 0, "Y": 0, "Sc": 0, "Ta": 0, "Ti": 0, "nitrogen": 0}, "nominal_atomic_percent": {"Si": 23.01, "Al": 12.39, "O": 64.6}, "method": "One small cell of this glass, which a learned potential quenched from the melt. r²SCAN in the DFT code relaxed the atoms without spin, in a cell whose volume the potential had set, and HSE06 was run on the result. A gap lies between a cell's highest filled and lowest empty levels at Γ, so tail and defect states count. The formation energy is from the elements' crystals and O₂ and N₂ molecules, with no correction. The quench is many orders of magnitude faster than any real melt's, and the glass has no hydrogen or pores, so a deposited film may be denser or lighter. This composition may crystallise or unmix when it is really melted.", "check_against_measurements": "None of these values has been checked against measurements.", "atoms_in_the_cell": {"Al": 10, "O": 51, "Si": 18}, "shows_crystalline_order": false, "formation_energy_ev_per_atom": -2.971, "r2scan_gap_ev": 4.803, "hse06_gap_ev": 5.923, "relaxation": {"converged": true, "steps": 6, "energy_change_ev": -0.111, "largest_force_left_ev_per_angstrom": 0.046}, "structure_from_the_learned_potential": {"cubic_cell_side_angstrom": 10.393, "positions_angstrom": {"Al": [[10.079, 5.282, 5.17], [3.936, 5.807, 1.859], [1.599, 1.03, 2.248], [6.173, 5.397, 5.342], [2.404, 9.399, 4.905], [1.947, 0.344, 9.972], [9.24, 5.282, 10.198], [3.022, 1.606, 4.969], [8.409, 4.33, 7.253], [4.942, 3.27, 3.196]], "O": [[5.717, 6.806, 8.377], [6.619, 7.743, 0.664], [4.897, 8.994, 9.502], [4.064, 7.214, 0.866], [2.173, 1.81, 9.113], [2.969, 0.633, 1.126], [1.992, 0.473, 3.896], [5.781, 9.174, 7.052], [0.984, 4.413, 4.488], [0.332, 5.694, 9.502], [8.403, 1.631, 4.52], [8.465, 9.188, 4.999], [8.646, 0.471, 6.877], [6.324, 3.724, 4.31], [7.042, 3.251, 0.815], [3.887, 0.044, 5.383], [9.521, 3.671, 0.378], [2.667, 2.193, 6.501], [8.047, 8.011, 2.862], [4.891, 6.224, 3.24], [4.797, 4.147, 1.581], [4.643, 6.161, 5.673], [1.303, 2.689, 2.479], [5.003, 1.857, 0.129], [8.543, 3.556, 2.846], [9.807, 6.868, 4.575], [8.829, 6.47, 0.934], [5.372, 8.501, 4.54], [1.846, 4.226, 7.907], [5.157, 9.74, 1.484], [8.642, 4.123, 5.38], [9.991, 5.204, 6.989], [2.921, 7.888, 4.254], [6.426, 0.465, 5.285], [7.957, 5.309, 8.876], [3.541, 8.108, 7.461], [2.452, 5.104, 2.364], [1.366, 6.962, 7.555], [8.249, 2.789, 7.993], [6.613, 4.753, 6.959], [7.348, 6.621, 5.038], [0.249, 2.106, 7.406], [1.487, 9.294, 6.349], [3.335, 3.166, 4.018], [8.674, 1.311, 1.429], [1.758, 9.305, 9.027], [8.841, 9.158, 0.647], [0.62, 0.305, 0.898], [9.37, 0.71, 9.329], [5.461, 4.342, 9.396], [4.974, 1.607, 2.724]], "Si": [[1.773, 2.585, 7.76], [8.517, 2.934, 1.346], [5.359, 9.714, 5.58], [1.96, 8.467, 7.653], [8.404, 7.656, 4.392], [5.552, 3.379, 0.298], [4.993, 8.233, 8.099], [6.354, 5.349, 8.483], [9.225, 1.532, 7.929], [9.405, 0.243, 0.465], [8.108, 7.83, 1.282], [5.149, 8.369, 0.593], [4.6, 0.842, 1.368], [7.953, 3.155, 4.268], [8.04, 0.289, 5.409], [4.373, 7.19, 4.445], [1.92, 3.929, 3.295], [0.869, 5.523, 8.036]]}}, "structure_relaxed_by_dft": {"cubic_cell_side_angstrom": 10.393, "positions_angstrom": {"Al": [[10.091, 5.31, 5.165], [3.874, 5.83, 1.832], [1.597, 1.007, 2.245], [6.198, 5.425, 5.39], [2.37, 9.347, 4.927], [1.93, 0.297, 9.956], [9.287, 5.337, 10.235], [3.014, 1.572, 4.943], [8.443, 4.349, 7.277], [4.916, 3.326, 3.189]], "O": [[5.725, 6.818, 8.392], [6.62, 7.719, 0.682], [4.941, 9.013, 9.486], [4.053, 7.252, 0.861], [2.148, 1.75, 9.081], [2.97, 0.629, 1.115], [1.973, 0.426, 3.892], [5.833, 9.137, 7.006], [0.966, 4.398, 4.477], [0.362, 5.726, 9.489], [8.385, 1.65, 4.586], [8.504, 9.204, 5.014], [8.562, 0.459, 6.921], [6.318, 3.748, 4.311], [7.043, 3.292, 0.83], [3.872, 0.003, 5.379], [9.543, 3.72, 0.416], [2.688, 2.173, 6.478], [8.015, 8.054, 2.878], [4.797, 6.157, 3.257], [4.77, 4.171, 1.562], [4.647, 6.135, 5.702], [1.265, 2.658, 2.478], [5.002, 1.888, 0.123], [8.551, 3.548, 2.86], [9.81, 6.888, 4.547], [8.88, 6.513, 0.988], [5.324, 8.449, 4.511], [1.824, 4.172, 7.918], [5.183, 9.767, 1.459], [8.623, 4.167, 5.38], [10.016, 5.214, 6.986], [2.867, 7.814, 4.314], [6.405, 0.42, 5.227], [7.982, 5.33, 8.918], [3.573, 8.176, 7.424], [2.394, 5.087, 2.314], [1.466, 6.907, 7.516], [8.308, 2.812, 8.024], [6.653, 4.771, 6.997], [7.332, 6.664, 5.048], [0.255, 2.059, 7.325], [1.462, 9.282, 6.381], [3.31, 3.155, 3.993], [8.688, 1.344, 1.4], [1.771, 9.232, 9.053], [8.802, 9.187, 0.643], [0.616, 0.273, 0.91], [9.45, 0.728, 9.317], [5.472, 4.38, 9.412], [4.966, 1.647, 2.714]], "Si": [[1.763, 2.539, 7.729], [8.532, 2.961, 1.346], [5.342, 9.667, 5.55], [1.981, 8.44, 7.656], [8.407, 7.675, 4.394], [5.557, 3.405, 0.304], [5.02, 8.245, 8.075], [6.389, 5.379, 8.515], [9.244, 1.527, 7.914], [9.408, 0.251, 0.453], [8.111, 7.851, 1.301], [5.164, 8.385, 0.577], [4.6, 0.868, 1.352], [7.95, 3.171, 4.285], [8.01, 0.282, 5.431], [4.326, 7.136, 4.468], [1.887, 3.917, 3.269], [0.902, 5.503, 8.037]]}}, "run_times": ["a learned potential's quench at 7 K/ps in LAMMPS, 4 melts to a run, 4 runs (401 to 404 atoms): 3,401 to 4,683 s each on 4 vCPUs (AMD EPYC).", "a learned potential's quench of 6 small cells in LAMMPS (79 atoms): 180 s on 4 vCPUs (AMD EPYC).", "r²SCAN relaxation, 6 runs (79 to 82 atoms): 28 to 71 s each on 16 vCPUs (Intel Xeon).", "r²SCAN single point, 6 runs (79 to 82 atoms): 8 to 15 s each on 16 vCPUs (Intel Xeon).", "HSE06 single point, 6 runs (79 to 82 atoms): 21 to 55 s each on 16 vCPUs (Intel Xeon)."]}